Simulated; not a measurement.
{"formula": "Y2IrPd3Ge4", "space_group": "P4mm", "property": "orbital make-up of the electronic states", "method": {"name": "r²SCAN, with Löwdin's projections of the states", "program": "our DFT code", "known_error": "In our tests on 61 crystals, our DFT code and VASP agreed within 0.05 eV on a centre and 1 point on a share nine times in ten, but another choice of orbitals often changes a share by 10 to 60% of itself, and typically moves a centre by 0.1 eV, or by 0.3 for an early metal's d and 0.7 for a metal's p."}, "notes": ["Our DFT code projects the states on free atoms' orbitals, made orthogonal by Löwdin's method, and our own script averages over energy, so counts and shares are approximate.", "A shell's centre is the mean energy of the middle 80% of its filled states, over all its element's atoms, and its marks are the means around their 10% and 90% points. Its count includes its share of the bonds, so a formally empty shell has one too.", "Energies are from the Fermi level, and states are counted down to −12 eV, or −17 for Y 4d, Ge 4s and Ge 4p. A shell may have gaps between its marks, so its centre is a mean and needn't be a level. Weight in a distant band can pull a mark far out, and the centre too.", "Densities of states are of both spins, and are converged to about 5%, except beside narrow peaks and in dips. Those at the Fermi level are averaged over about 0.1 eV, so beside a steep edge they take in its tail.", "The rest of the states lies in shells that aren't named, such as most elements' outer s, or in no orbital, as between the atoms. Most metals' empty p shells aren't projected on, so their neighbours' counts and shares take in part of that weight.", "The d shell of Y is wide enough to take in part of the neighbours' states, so its weight in the filled states and at the Fermi level can be too high.", "These states are calculated without spin–orbit coupling, which would split Ir 5d."], "values": {"filled_shells": {"Y 4d": {"electrons_per_atom": 2.0, "centre_eV": -2.5, "lower_mark_eV": -7.8, "upper_mark_eV": -0.3}, "Ir 5d": {"electrons_per_atom": 8.1, "centre_eV": -3.24, "lower_mark_eV": -5.7, "upper_mark_eV": -1.1}, "Pd 4d": {"electrons_per_atom": 9.2, "centre_eV": -3.77, "lower_mark_eV": -5.4, "upper_mark_eV": -2.1}, "Ge 4s": {"electrons_per_atom": 1.4, "centre_eV": -9.34, "lower_mark_eV": -11.1, "upper_mark_eV": -3.9}, "Ge 4p": {"electrons_per_atom": 2.9, "centre_eV": -3.65, "lower_mark_eV": -6.4, "upper_mark_eV": -0.6}}, "states_at_the_fermi_level_per_eV_per_atom": 0.48, "mean_states_per_eV_per_atom_in_ranges_from_the_fermi_level": {"−1.5 to 0 eV": 0.55, "−0.3 to 0 eV": 0.48, "0 to 0.3 eV": 0.51, "0 to 1.5 eV": 0.35}, "shares_at_the_fermi_level_percent": {"Ge 4p": 33, "Y 4d": 29, "Pd 4d": 20, "Ir 5d": 8, "Ge 4s": 3, "the rest": 6}, "states_at_the_fermi_level_per_eV_per_atom_of_its_element": {"Y 4d": 0.69, "Ir 5d": 0.4, "Pd 4d": 0.32, "Ge 4s": 0.041, "Ge 4p": 0.4}}, "structure": {"cell": {"a": 4.253, "c": 10.063}, "sites": [["Y", "1a", 0, 0, 0], ["Y", "1b", 0.5, 0.5, 0.5111], ["Ir", "1a", 0, 0, 0.6327], ["Pd", "1b", 0.5, 0.5, 0.8846], ["Pd", "2c", 0.5, 0, 0.2579], ["Ge", "1a", 0, 0, 0.3944], ["Ge", "1b", 0.5, 0.5, 0.1255], ["Ge", "2c", 0.5, 0, 0.7556]], "relaxed_in": "r²SCAN", "starting_structure": "a guess, made by putting other elements into another crystal's structure, and relaxing or resizing it with learned potentials"}, "ground_state": {"method": "r²SCAN", "program": "our DFT code", "energy_above_hull_meV_per_atom": 29, "magnetic_order": "none"}, "notes_on_the_results": {"notes": ["Within 1.5 eV of the Fermi level the density of states, per eV and atom and averaged over about 0.1 eV, is highest (0.69) at −0.50 eV. Within 1.5 eV of the Fermi level it is lowest (0.25) at +1.25 eV."]}, "run_times": {"this_property": ["Our DFT code, r²SCAN single point with density of states (10 atoms, 256 k-points, 1,792-point k-mesh for the density of states): 31 s on 16 vCPUs (AMD EPYC)."]}}